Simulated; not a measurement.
{"property": "how strain changes a point defect's energies", "host": "wurtzite AlN", "formula": "AlN", "defect": "Ca on a site of Al paired with Ge on a site of Al", "symbol": "Ca_Al–Ge_Al", "method": "Plane-wave PAW DFT, in a supercell of 300 sites with one k-point at Γ, Gaussian smearing of 0.01 eV and no symmetry, at 0 K and without vibrations, dispersion or spin–orbit coupling. Each charge starts from its own lowest site, structure and spin, which a search of many sites, rebonded shapes and random moves had found in r²SCAN and HSE06, without strain and with an older build. HSE06 relaxed the atoms to 0.005 eV/Å without strain, and to 0.01 at each strain of the series. DD-r²SCAN and r²SCAN each moved the atoms again, without strain. Each method has its own lattice and elastic constants, and its cutoff's middle is 510 eV in HSE06, 570 eV in DD-r²SCAN and 570 eV in r²SCAN. DD-r²SCAN is a dielectric-dependent global hybrid on r²SCAN, whose 23.6% of exact exchange is the inverse of r²SCAN's optical permittivity. G₀W₀ gives only the slope of the host's gap, on r²SCAN's orbitals and lattice and among 6×6×2 k-points, and warned that its gap or screening isn't converged. Each relaxed cell was searched for lower electronic states, with an open shell's net spin held. A strained one starts from the unstrained structure and magnetic order, so another form may come lower under strain. Dipoles come from the stress less the perfect supercell's, averaged over the defect's own symmetry. Charged formation energies have Kumagai and Oba's correction, with r²SCAN's static permittivity and its slope in the strain. Their dipoles take the band edge's own slope, in place of the program's estimated offset.", "known_error": "Against measurements, and as a share of their mean size, HSE06 missed the volumes of 12 dopants in Si, Ge, GaAs and diamond by 20% on average, the pressure shifts of 16 levels in Si, Ge, GaAs and InP by 19%, and the traceless dipoles of 6 defects in Si and diamond by 26%, with every clear sign right. Most of those levels' shifts are largely the band's own. No other host was checked, and so no oxide or nitride.", "definitions": "Strain and stress are positive in tension. The conventional cell's a lies along x and its b in the plane of x and y, and tensors are listed as xx, yy, zz, yz, xz and xy. The elastic dipole is minus the formation energy's slope in the strain, with the atoms' chemical potentials fixed. The relaxation volume is that energy's slope in the pressure, where 1 Å³ is 6.24 meV/GPa. It's the crystal's change of volume at a fixed number of sites. An atom's listed neighbours are only its nearest, and may leave out bonds that are over about a tenth longer. A charged defect's values depend on where its electrons go, and have the Fermi level tied to the valence band's top unless they name the conduction band. Where a strain splits either edge, dipoles and slopes take its mean, while the series takes the highest valence state and the lowest conduction one. Under biaxial strain the crystal is a film on the named plane with a free face, and under uniaxial stress a bar along the named direction with free sides, both by linear elasticity. Slopes are for the printed orientation under each equivalent plane or direction. The series takes at each sign the one that lowers the energy most, as if the defect could turn. Each charge is oriented and turned by itself, so the difference of two charges' printed slopes needn't be a level's. The values hold only for the printed form and its copies under the host's symmetry. Any form on an unlike site or along an unlike bond (basal instead of along c, or the reverse) wasn't strained, though it can lie close in energy and have slopes of the other sign.", "notes": ["At the charge -2: In the search this pair lay above its separated parts at every Fermi level, so it isn't bound, and would last only while they can't move.", "By the search it can also take the charge +2, at which it wasn't strained."], "host_crystal": {"space_group": "P6_3mc", "a_b_c_Å": {"HSE06": [3.105, 3.105, 4.968], "DD-r²SCAN": [3.094, 3.094, 4.951], "r²SCAN": [3.107, 3.107, 4.979]}, "volume_per_atom_Å3": {"HSE06": 10.37, "DD-r²SCAN": 10.26, "r²SCAN": 10.41}, "bulk_modulus_GPa": {"HSE06": 212, "DD-r²SCAN": 220, "r²SCAN": 210}, "elastic_constants_in_HSE06_GPa": {"C11": 406, "C12": 140, "C13": 110, "C33": 381, "C44": 123, "C66": 133}, "band_gap_eV": {"HSE06": 5.62, "DD-r²SCAN": 6.79, "r²SCAN": 4.91}, "gap_under_pressure_meV_per_GPa": {"HSE06": 43.7, "DD-r²SCAN": 43.8, "r²SCAN": 42.1, "G₀W₀": 47.5}, "dipole_to_add_per_unit_charge_for_the_conduction_band_in_HSE06_eV": [12.2, 12.2, 4.4, 0.0, 0.0, 0.0]}, "states": [{"charge": 1, "net_spin_μB": 1, "structure_in_HSE06": {"point_group_within_0.04_Å": "1", "in_words": "One Ca has 4 N at 2.17 to 2.23 Å and 5 Al at 3.07 to 3.15 Å, and lies 0.16 Å from a site of Al, which in the perfect crystal has 4 neighbours at a mean 1.89 Å. One Ge has 4 N at 1.81 to 1.88 Å, and lies on a site of Al, which in the perfect crystal has 4 neighbours at a mean 1.89 Å. The host's other largest moves are N by 0.47 Å. The largest moments, in μB, are 0.65 on N.", "nearest_atoms_Å": ["Ge 1.63 0.02 0.05", "Ca -1.63 -0.02 -0.05", "N 0.27 -0.98 -0.62", "N 3.18 -0.85 -0.53", "N 1.59 0.03 1.93", "N 1.59 1.80 -0.54", "N -1.52 2.08 -0.61", "N -3.46 -1.08 -0.69", "N -1.53 0.03 2.17", "Al -1.52 1.90 -2.45", "Al -3.14 -0.90 -2.59", "Al 0.09 -0.89 -2.48", "Al -4.76 0.07 0.08", "Al -3.12 -2.79 0.09"]}, "Bader_charges_and_volumes_in_HSE06": "Ca +1.45 e and 11.1 Å³; Ge +2.13 e and 8.3 Å³; the perfect host's Al +2.48 e and 3.7 Å³; the perfect host's N -2.48 e and 17.0 Å³", "elastic_dipole_eV": {"HSE06": [15.3, 13.6, 20.1, 0.5, 0.8, 0.1], "DD-r²SCAN": [15.8, 13.9, 20.5, 0.5, 0.9, 0.1], "r²SCAN": [15.2, 13.7, 20.1, 0.4, 0.8, 0.2]}, "relaxation_volume_Å3": {"HSE06": 12.5, "DD-r²SCAN": 12.4, "r²SCAN": 12.7}, "relaxation_volume_with_the_Fermi_level_at_the_conduction_band_Å3": {"HSE06": 19.5, "DD-r²SCAN": 19.4, "r²SCAN": 19.4}, "slopes_of_the_formation_energy": {"meV_per_%_of_biaxial_strain": {"(0 0 1)": {"HSE06": -173, "DD-r²SCAN": -182, "r²SCAN": -178}}, "meV_per_%_of_strain_under_uniaxial_stress": {"[1 0 0]": {"HSE06": -72, "DD-r²SCAN": -77, "r²SCAN": -73}, "[1 1 0]": {"HSE06": -57, "DD-r²SCAN": -60, "r²SCAN": -61}, "[0 1 0]": {"HSE06": -55, "DD-r²SCAN": -57, "r²SCAN": -56}}}}, {"charge": 0, "net_spin_μB": 0, "structure_in_HSE06": {"point_group_within_0.1_Å": "1", "in_words": "One Ca has 4 N at 2.17 to 2.23 Å and 7 Al at 3.07 to 3.15 Å, and lies on a site of Al, which in the perfect crystal has 4 neighbours at a mean 1.89 Å. One Ge has 4 N at 1.80 to 1.89 Å, and lies on a site of Al, which in the perfect crystal has 4 neighbours at a mean 1.89 Å. The host's other largest moves are N by 0.33 Å, N by 0.33 Å and N by 0.31 Å.", "nearest_atoms_Å": ["Ge 1.59 -0.01 0.02", "Ca -1.59 0.01 -0.02", "N 0.26 -1.02 -0.66", "N 3.14 -0.87 -0.56", "N 1.54 1.78 -0.56", "N 1.55 0.01 1.91", "N -1.57 2.10 -0.65", "N -3.39 -1.04 -0.66", "N -1.56 0.01 2.21", "Al -3.18 -0.92 -2.48", "Al -1.57 1.87 -2.48", "Al 0.03 -0.91 -2.51", "Al -4.73 -0.01 0.02", "Al -3.17 -2.71 0.02", "Al -3.13 -0.89 2.57", "Al -3.13 2.76 0.02"]}, "Bader_charges_and_volumes_in_HSE06": "Ca +1.44 e and 11.0 Å³; Ge +2.12 e and 8.3 Å³", "elastic_dipole_eV": {"HSE06": [19.3, 17.7, 14.1, 0.0, -0.1, 0.0], "DD-r²SCAN": [19.9, 18.2, 14.4, 0.0, 0.0, 0.0], "r²SCAN": [19.2, 17.6, 14.1, -0.1, -0.1, 0.0]}, "relaxation_volume_Å3": {"HSE06": 12.7, "DD-r²SCAN": 12.6, "r²SCAN": 12.8}, "slopes_of_the_formation_energy": {"meV_per_%_of_biaxial_strain": {"(0 0 1)": {"HSE06": -288, "DD-r²SCAN": -300, "r²SCAN": -291}}, "meV_per_%_of_strain_under_uniaxial_stress": {"[1 0 0]": {"HSE06": -112, "DD-r²SCAN": -118, "r²SCAN": -114}, "[1 1 0], [0 1 0]": {"HSE06": -97, "DD-r²SCAN": -101, "r²SCAN": -99}}}}, {"charge": -2, "net_spin_μB": 0, "structure_in_HSE06": {"point_group_within_0.1_Å": "1", "in_words": "One Ca has 4 N at 2.20 to 2.24 Å, 8 Al at 3.10 to 3.19 Å and 1 Ge at 3.11 Å, and lies on a site of Al, which in the perfect crystal has 4 neighbours at a mean 1.89 Å. One Ge has 3 N at 1.90 to 2.04 Å, and lies on a site of Al, which in the perfect crystal has 4 neighbours at a mean 1.89 Å. One N lies between the sites, with 4 Al at 1.81 to 1.97 Å. A site of N, which in the perfect crystal has 4 neighbours at a mean 1.89 Å, is empty, with 1 Ge at 1.86 Å and 3 Al at 1.92 to 2.00 Å from its middle. The host's other largest moves are N by 0.42 Å, N by 0.31 Å and N by 0.30 Å.", "nearest_atoms_Å": ["Ge 0.83 0.00 -1.14", "N 0.72 0.00 1.63", "Ca -2.28 -0.01 -1.21", "Al 2.29 -0.89 1.42", "Al -0.85 -0.91 1.52", "Al 0.72 1.80 1.42", "N -0.50 -1.06 -1.98", "Al 0.74 0.01 3.59", "N 2.41 -0.93 -1.90", "N 0.73 1.89 -1.91", "N -2.36 2.09 -1.87", "N -4.14 -1.01 -1.85", "N -2.37 0.00 1.03", "Al -0.74 -2.70 -1.20", "Al -3.95 -0.90 -3.68", "Al -2.36 1.86 -3.70", "Al -0.75 -0.91 -3.78", "Al -0.80 2.75 -1.21", "Al -2.36 1.81 1.37", "Al -3.96 -2.70 -1.19"]}, "Bader_charges_and_volumes_in_HSE06": "Ca +1.44 e and 11.1 Å³; Ge +1.06 e and 14.6 Å³; N -2.48 e and 15.4 Å³", "elastic_dipole_eV": {"HSE06": [33.2, 33.8, 21.6, -0.4, -1.6, -0.7], "DD-r²SCAN": [34.0, 34.7, 22.9, -0.4, -1.4, -0.7], "r²SCAN": [32.6, 33.7, 21.3, -0.5, -1.2, -0.7]}, "relaxation_volume_Å3": {"HSE06": 21.9, "DD-r²SCAN": 21.8, "r²SCAN": 22.0}, "relaxation_volume_with_the_Fermi_level_at_the_conduction_band_Å3": {"HSE06": 8.0, "DD-r²SCAN": 7.8, "r²SCAN": 8.5}, "slopes_of_the_formation_energy": {"meV_per_%_of_biaxial_strain": {"(0 0 1)": {"HSE06": -546, "DD-r²SCAN": -558, "r²SCAN": -546}}, "meV_per_%_of_strain_under_uniaxial_stress": {"[1 0 0]": {"HSE06": -190, "DD-r²SCAN": -194, "r²SCAN": -188}, "[1 1 0]": {"HSE06": -188, "DD-r²SCAN": -193, "r²SCAN": -191}, "[0 1 0]": {"HSE06": -203, "DD-r²SCAN": -208, "r²SCAN": -206}}}}], "levels": [{"transition": "(+1/0)", "above_the_valence_band_eV": {"HSE06": 0.68, "DD-r²SCAN": 1.23, "r²SCAN": 0.25}, "growth_of_its_distance_from_the_valence_band_meV_per_GPa": {"HSE06": 1, "DD-r²SCAN": 1, "r²SCAN": 1}, "growth_of_its_distance_from_the_conduction_band_meV_per_GPa": {"HSE06": 42, "DD-r²SCAN": 42, "r²SCAN": 41}}, {"transition": "(0/-2)", "above_the_valence_band_eV": {"HSE06": 5.09, "DD-r²SCAN": 5.71, "r²SCAN": 4.46}, "growth_of_its_distance_from_the_valence_band_meV_per_GPa": {"HSE06": 29, "DD-r²SCAN": 29, "r²SCAN": 29}, "growth_of_its_distance_from_the_conduction_band_meV_per_GPa": {"HSE06": 15, "DD-r²SCAN": 15, "r²SCAN": 14}}], "agreement_of_the_methods": "Each of the defect's volumes and slopes has 3 methods. Of the 19 that aren't close to zero, they agree on every sign, and their range is a median 3% of the largest size. They agree on the order of the charges' volumes.", "series_in_HSE06": {"hydrostatic_pressure": {"volume_change_%": [-1.5, 0.0, 1.5], "pressure_GPa": [3.27, 0.0, -3.08], "band_gap_eV": [5.761, 5.623, 5.485], "charge_+1": {"change_in_formation_energy_meV": [251, 0, -245], "the_same_at_the_conduction_band_meV": [389, 0, -383], "mean_distance_from_Ca_to_its_4_nearest_N_Å": [2.192, 2.204, 2.216], "mean_distance_from_Ge_to_its_4_nearest_N_Å": [1.852, 1.86, 1.868]}, "charge_0": {"change_in_formation_energy_meV": [255, 0, -250], "mean_distance_from_Ca_to_its_4_nearest_N_Å": [2.191, 2.202, 2.213], "mean_distance_from_Ge_to_its_4_nearest_N_Å": [1.852, 1.86, 1.868]}, "charge_-2": {"change_in_formation_energy_meV": [434, 0, -432], "mean_distance_from_Ca_to_its_4_nearest_N_Å": [2.203, 2.214, 2.226], "mean_distance_from_Ge_to_its_3_nearest_N_Å": [1.965, 1.976, 1.987]}, "(+1/0)_above_the_valence_band_eV": [0.687, 0.683, 0.679], "(0/-2)_above_the_valence_band_eV": [5.179, 5.09, 4.999]}, "biaxial_strain_on_(0 0 1)": {"strain_%": [-2.0, -1.0, 0.0, 1.0, 2.0], "stress_GPa": [-10.51, -5.05, 0.0, 4.65, 8.92], "volume_change_per_unit_strain": 1.42, "band_gap_eV": [6.014, 5.84, 5.623, 5.405, 5.189], "rise_of_the_valence_top_beyond_its_mean_slope_meV": [28, -2, 0, -4, -15], "charge_+1": {"change_in_formation_energy_meV": [353, 166, 0, -180, -371], "the_same_at_the_conduction_band_meV": [744, 383, 0, -397, -805], "mean_distance_from_Ca_to_its_4_nearest_N_Å": [2.178, 2.191, 2.204, 2.218, 2.233], "mean_distance_from_Ge_to_its_4_nearest_N_Å": [1.847, 1.854, 1.86, 1.867, 1.874]}, "charge_0": {"change_in_formation_energy_meV": [561, 285, 0, -290, -583], "mean_distance_from_Ca_to_its_4_nearest_N_Å": [2.178, 2.189, 2.202, 2.215, 2.23], "mean_distance_from_Ge_to_its_4_nearest_N_Å": [1.847, 1.853, 1.86, 1.866, 1.873]}, "charge_-2": {"change_in_formation_energy_meV": [992, 540, 0, -551, -1107], "mean_distance_from_Ca_to_its_4_nearest_N_Å": [2.192, 2.202, 2.214, 2.227, 2.241], "mean_distance_from_Ge_to_its_3_nearest_N_Å": [1.947, 1.96, 1.976, 1.993, 2.012]}, "(+1/0)_above_the_valence_band_eV": [0.891, 0.803, 0.683, 0.572, 0.472], "(0/-2)_above_the_valence_band_eV": [5.306, 5.218, 5.09, 4.96, 4.828]}, "uniaxial_stress_along_[1 0 0]_unless_another_is_named": {"strain_%": [-1.0, 0.0, 1.0], "stress_GPa": [-3.53, 0.0, 3.35], "volume_change_per_unit_strain": 0.51, "band_gap_eV": [5.698, 5.623, 5.544], "charge_+1": {"direction": ["[0 1 0]", null, "[1 0 0]"], "change_in_formation_energy_meV": [51, 0, -77], "the_same_at_the_conduction_band_meV": [127, 0, -156], "mean_distance_from_Ca_to_its_4_nearest_N_Å": [2.2, 2.204, 2.21], "mean_distance_from_Ge_to_its_4_nearest_N_Å": [1.857, 1.86, 1.861]}, "charge_0": {"direction": ["[1 1 0]", null, "[1 0 0]"], "change_in_formation_energy_meV": [94, 0, -116], "mean_distance_from_Ca_to_its_4_nearest_N_Å": [2.198, 2.202, 2.207], "mean_distance_from_Ge_to_its_4_nearest_N_Å": [1.857, 1.86, 1.861]}, "charge_-2": {"direction": ["[1 1 0]", null, "[0 1 0]"], "change_in_formation_energy_meV": [181, 0, -211], "mean_distance_from_Ca_to_its_4_nearest_N_Å": [2.21, 2.214, 2.219], "mean_distance_from_Ge_to_its_3_nearest_N_Å": [1.97, 1.976, 1.986]}, "(+1/0)_above_the_valence_band_eV": [0.726, 0.683, 0.644], "(0/-2)_above_the_valence_band_eV": [5.133, 5.09, 5.042]}}, "run_times": ["HSE06 relaxation and search for lower states of the perfect supercell, in the DFT code (300 atoms): 30 s on one H100.", "HSE06 relaxation and search for lower states, in the DFT code, 3 runs (300 atoms): 37 to 45 s each on one H100.", "HSE06 relaxations and searches for lower states under strain of the perfect supercell, in the DFT code, 5 runs (300 atoms): 50 to 97 s each on one H200.", "HSE06 relaxations and searches for lower states under strain, in the DFT code, 3 runs (300 atoms): 205 to 254 s each on one H100.", "DD-r²SCAN relaxation and search for lower states of the perfect supercell, in the DFT code (300 atoms): 43 s on one H200.", "DD-r²SCAN relaxation and search for lower states, in the DFT code, 3 runs (300 atoms): 46 to 48 s each on one H100.", "r²SCAN relaxation and search for lower states of the perfect supercell, in the DFT code (300 atoms): 66 s on 16 vCPUs (AMD EPYC).", "r²SCAN relaxation and search for lower states, in the DFT code, 3 runs (300 atoms): 128 to 295 s each on 16 vCPUs (Intel Xeon 6975P-C, Intel Xeon Platinum 8488C)."]}